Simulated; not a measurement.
{"property": "segregation of a dopant, solute or vacancy to a planar fault", "host": "HfN", "host_structure": "rock-salt", "fault": "coherent twin boundary through the cations on (1 1 1)", "guest": "Cu on a site of Hf", "series": ["Guests on sites of Hf at the coherent twin boundary through the cations on (1 1 1) in rock-salt HfN"], "definition": "A segregation energy is that of the cell with the guest at a site, less that with it at the reference, 7.9 Å from the fault's middle. A negative one means that the fault binds the guest. The crystal is mirrored across the boundary.", "method": "r²SCAN, with plane waves and PAW, in a fixed periodic cell of 252 sites, in which the faults lie 18 Å apart and the guest 9.6 Å from its images. The learned potential PET-MAD, which knows no charge, relaxed 12 starts, with the guest or its neighbours pushed off each site. r²SCAN relaxed every atom, from each ideal site, keeping each start's symmetry. The plane waves faded out smoothly about a cutoff of 510 eV, with Gaussian smearing of 0.2 eV, and energies are taken to zero width. It was relaxed on 3×3×1 k-points, and its energy is on 8×8×2. The DFT code's search for lower electronic states ran on each final structure, on the coarser mesh, and included magnetic ones. PBEsol and RPBE repeated the main sites as single points on r²SCAN's structures, at 480 and 480 eV. The structures were scaled by 0.995 for PBEsol and 1.011 for RPBE, which brings the pure host to that functional's own volume. There is no spin–orbit coupling, and no vibration or temperature. Neighbours are listed out to 2.76 Å, or to 1.22 times the nearest one's distance if that is more. The guest was also pushed 0.3 Å and relaxed again, at the twin's own site along the normal and both ways in the plane, and at the farthest site along the normal.", "known_errors": "These segregation energies haven't been checked against measurements. Wider or longer cells, or denser k-meshes, moved the energies of ten substitutional solutes in nonmagnetic elemental metals by 0.005 eV (5%) on average, and at most by 0.02. Larger cells weren't tried in compounds. A search with three times the starts and no symmetry changed one of 13 cases drawn at random, none of them an interstitial, by over 0.01 eV. That was Ni in TiN, by 0.06, which can leave its site in several directions. A metal's expansion is an estimate, corrected by the finer mesh's stress and a guessed stiffness, and can differ by 0.05 Å from its relaxed structure's.", "doubts": ["Some of these results are doubtful; see the notes after them."], "segregation_energy_on_the_site_nearest_the_fault's_middle_eV": {"r2SCAN": 0.988, "PBEsol": 0.692, "RPBE": 0.717}, "agreement": "The methods agree on the sign. They span 0.296, or 37% of their mean size.", "lowest_site_near_the_fault": {"height_ang": -2.65, "segregation_energy_eV": {"r2SCAN": 0.119, "PBEsol": 0.073, "RPBE": 0.089}}, "sites": [{"height_ang": 0.0, "segregation_energy_eV": {"r2SCAN": 0.988, "PBEsol": 0.692, "RPBE": 0.717}, "r2SCAN": {"without_the_guest": {"neighbours_ang": "6 N at 2.313", "bader_charge_e": 1.76}, "neighbours_ang": "4 N at 2.242", "move_off_the_site_ang": 0.44, "bader_charge_e": 0.48, "segregation_on_the_coarser_mesh_eV": 0.925}}, {"height_ang": -2.65, "segregation_energy_eV": {"r2SCAN": 0.119, "PBEsol": 0.073, "RPBE": 0.089}, "r2SCAN": {"without_the_guest": {"neighbours_ang": "3 N at 2.235, 3 N at 2.255", "bader_charge_e": 2.11}, "neighbours_ang": "3 N at 2.096, 3 N at 2.602", "move_off_the_site_ang": 0.4, "bader_charge_e": 0.64, "segregation_on_the_coarser_mesh_eV": 0.169}}, {"height_ang": -5.28, "segregation_energy_eV": {"r2SCAN": -0.037}, "r2SCAN": {"without_the_guest": {"neighbours_ang": "3 N at 2.259, 3 N at 2.279", "bader_charge_e": 2.0}, "neighbours_ang": "3 N at 2.112, 3 N at 2.605", "move_off_the_site_ang": 0.46, "bader_charge_e": 0.62, "segregation_on_the_coarser_mesh_eV": -0.084}}, {"height_ang": -7.87, "role": "the reference", "stands_at_eV": 0.0, "r2SCAN": {"without_the_guest": {"neighbours_ang": "3 N at 2.257, 3 N at 2.265", "bader_charge_e": 2.03}, "neighbours_ang": "3 N at 2.111, 3 N at 2.594", "move_off_the_site_ang": 0.43, "bader_charge_e": 0.63}}], "change_in_the_fault's_energy_for_each_percent_of_those_sites_mJ_per_m2": {"about": "It's an estimate for dilute guests spread at random, with no segregation. One part sums the energies on the 3 atomic planes of Hf nearest the fault, and is uncertain by about 2.0, from the reference alone. The other is from the fault's own stress, as each per cent changes the lattice by −0.011%, taken as alike along all axes.", "r2SCAN": 21.5, "its_parts": {"from_the_sites": 22.2, "from_the_lattice": -0.7}}, "relaxation_volume_at_the_reference_from_the_cell's_pressure_r2SCAN_ang3": -0.7, "clean_fault_r2SCAN": {"energy_mJ_per_m2": -98.4, "expansion_along_the_normal_ang": 0.09, "volume_for_each_site_ang3": 11.64}, "perfect_crystal_r2SCAN": {"space_group": "Fm-3m (225)", "unstrained_cell_to_which_the_indices_refer": {"a_ang": 4.526, "b_ang": 4.526, "c_ang": 4.526, "alpha": 90.0, "beta": 90.0, "gamma": 90.0}, "bulk_modulus_at_fixed_shape_and_sites_GPa": 282}, "structures_r2SCAN": {"about": "The atoms are those nearest the guest, in Å from it, with z along the fault's normal.", "cell_ang": [[9.6, 0.0, 0.0], [-4.8, 8.314, 0.0], [0.0, 0.0, 36.737]], "at_a_height_of_0.0_ang": ["Cu 0.000 0.000 0.000", "N -0.399 1.691 -1.417", "N -0.399 1.691 1.417", "N 1.265 -1.190 -1.417", "N 1.265 -1.190 1.417", "N -2.049 -1.183 -1.424", "N -2.049 -1.183 1.424", "Hf 1.203 2.571 0.000", "Hf 2.828 -0.244 0.000", "Hf 1.198 0.692 -2.603", "Hf 1.198 0.692 2.603", "Hf 1.246 -2.981 0.000", "Hf -1.959 2.570 0.000", "Hf -0.391 -2.039 -2.596", "Hf -0.391 -2.039 2.596", "Hf -1.962 0.681 -2.596", "Hf -1.962 0.681 2.596", "N 2.813 1.624 -1.382", "N 2.813 1.624 1.382", "Hf -2.010 -2.963 0.000", "Hf -3.571 -0.259 0.000", "N -0.383 -0.221 -3.933", "N -0.383 -0.221 3.933", "N -0.383 -3.898 -1.378", "N -0.383 -3.898 1.378", "N -3.567 1.617 -1.378", "N -3.567 1.617 1.378"], "at_the_reference": ["Cu 0.000 0.000 0.000", "N -1.652 -0.954 -0.903", "N 0.000 1.908 -0.903", "N 1.652 -0.954 -0.903", "N 1.636 0.945 1.777", "N 0.000 -1.889 1.777", "N -1.636 0.945 1.777", "Hf 1.598 0.923 -2.171", "Hf 0.000 -1.845 -2.171", "Hf -1.598 0.923 -2.171", "Hf 1.581 2.731 0.452", "Hf -1.575 -2.735 0.452", "Hf 3.156 0.004 0.452", "Hf 1.575 -2.735 0.452", "Hf -3.156 0.004 0.452", "Hf -1.581 2.731 0.452", "N 0.000 0.000 -3.471", "Hf -1.570 -0.906 2.984", "Hf 0.000 1.813 2.984", "Hf 1.570 -0.906 2.984", "N 3.202 1.849 -0.870", "N 0.000 -3.697 -0.870", "N -3.202 1.849 -0.870", "N 3.207 -1.852 1.730", "N 0.000 3.703 1.730", "N -3.207 -1.852 1.730"]}, "notes_on_the_results": {"doubts": ["The two farthest sites differ by 0.037 eV, or 4% of the largest energy near the fault, so the reference is that uncertain.", "The guest lies 0.43 Å off its site at the reference, and not every direction was tried at each site. "]}, "run_times": ["r²SCAN relaxation of the perfect crystal, in the DFT code (2 atoms): 21 s on 8 vCPUs (AMD EPYC).", "a search of a boundary's structures on the learned potential PET-MAD (28 atoms): 53 s on 16 vCPUs (AMD EPYC).", "r²SCAN relaxation of a fault, with single points of it and of the perfect crystal, in the DFT code (28 atoms): 845 s on 16 vCPUs (AMD EPYC).", "a search of a guest's sites and forms on the learned potential PET-MAD (252 atoms): 146 s on 16 vCPUs (AMD EPYC).", "r²SCAN runs of the wide cell without a guest, in the DFT code, 2 runs (252 atoms): 852 to 1,404 s each on 16 vCPUs (AMD EPYC, Intel Xeon).", "r²SCAN relaxation and single point of a guest at one site, in the DFT code, 8 runs (252 atoms): 1,810 to 7,695 s each on 32 vCPUs (AMD EPYC, Intel Xeon).", "PBEsol search for the perfect crystal's volume, in the DFT code (2 atoms): 9 s on 8 vCPUs (AMD EPYC).", "PBEsol single points on r²SCAN's structures, in the DFT code, 3 runs (252 atoms): 67 to 81 s each on one H100.", "RPBE search for the perfect crystal's volume, in the DFT code (2 atoms): 13 s on 8 vCPUs (AMD EPYC).", "RPBE single points on r²SCAN's structures, in the DFT code, 3 runs (252 atoms): 58 to 79 s each on one H100."]}